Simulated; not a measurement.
{"material": "P2₁2₁2₁ Tl₂S₅(001) on R-3m KDyS₂(0001)", "family": "junctions of semiconductors and insulators", "design": {"substrate": "KDyS2", "film": "Tl2S5", "fit": 1}, "method": "Our DFT code. r²SCAN+rVV10 with PAW at 480 eV and a dipole correction, on two stoichiometric slabs that meet at one interface, in vacuum. A metal's slab is about 12 Å thick, and another's about 18 to 22 Å, or less in the densest crystals. The learned potential PET-MAD, with D3, thins the strained film, relaxes each slab's far face, and searches the placings of a few stored endings. It moves a magnetic metal, and some other magnets, only as a whole, and those thin as a usual metal does. For up to three pairs of endings, DFT then relaxes up to 6 Å on each side of the interface, with the rest of the film rigid, and the same atoms of each slab alone. The values are those of the pair with the highest work of separation less the cost of its two cuts, which is the potential's less what the bare slabs gain in DFT. Band edges are the unstrained bulk crystals' in HSE06, plus spin–orbit shifts from r²SCAN in VASP where an element is as heavy as Cu (in a magnet, only with Se, Br, Te or I). They are lined up by the atoms' potentials in each slab's middle, and followed to the interface along any field there. Where a metal's carriers enter r²SCAN's own bands, they are read just behind the relaxed atoms. The crystals were relaxed once beforehand in VASP's r²SCAN+rVV10, and PET-MAD ranked their faces.", "check_against_measurements": {"summary": "The valence offsets were compared with published measurements on 103 pairs, whatever face was measured, and the conduction offsets on 40, many of them derived from measured gaps. They were 0.91 and 0.93 eV off (root mean square). Half of the valence offsets were within 0.38 eV, but 19 missed by over 1 eV, and the worst by 3.9 eV. Sorted afterwards, those with a face that is said to be made neutral by a partly filled plane, or with a warning of a field, did no better than predicting no change, and those with a gap of over 6 eV were about 1.2 eV off. The work and the dipole are unchecked. About a fifth of the library was added after this comparison: most of its magnets, ordered alloys and semimetals, every crystal of over 24 atoms, and those with Pr, Nd or a noble gas.", "properties": {"valence offset": {"bar": "missed, with a mean error in a change of 0.92 eV, against a bar of 0.35 and 1.76 for predicting no change", "least_change_taken_as_resolved": "0.95 eV"}, "conduction offset": {"bar": "missed, with a mean error in a change of 0.70 eV, against a bar of 0.35 and 1.42 for predicting no change", "least_change_taken_as_resolved": "0.95 eV"}}}, "known_limit": "Where our DFT code holds a lanthanide's 4f shell in the core, it uses pslibrary's PAW files with an added f projector. That projector was set by agreement with VASP, so a repeat in VASP isn't wholly independent.", "no_result": "The band edges of bulk Tl₂S₅ couldn't be calculated, so no DFT was run on the interface. The electrons did not reach self-consistency.", "run_times": ["r²SCAN+rVV10 potentials and edges of a bulk crystal in our DFT code, 2 runs (4 to 28 atoms): 7 to 10 s each on 16 vCPUs (AMD EPYC).", "HSE06 band edges of a bulk crystal in our DFT code (4 atoms): 57 s on 16 vCPUs (AMD EPYC).", "HSE06 band edges of a bulk crystal in our DFT code (28 atoms): 12 s on 60 vCPUs (AMD EPYC).", "structure search with the learned potential PET-MAD and D3 (246 atoms): 871 s on 16 vCPUs (AMD EPYC)."]}